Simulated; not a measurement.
{"series": "Ordered monolayers: R = dodecyl; bare NiAl(110); 3.46 molecules per nm²", "what_changes": "the head", "about": "These values are gathered from the members' own records, and the series may have further members that aren't given here. A pair of members is compared in the methods that have both. The methods disagree on it if two put it in opposite orders, each by more than any stated margin, and it's otherwise too close to tell if one is within that margin. Signs are counted likewise. A percentage is null where the mean size is within the margin. Agreement between methods doesn't show that they're right.", "quantities": [{"quantity": "the energy of the equation, per molecule, in eV", "methods_and_checks": ["Plane-wave PAW DFT in VASP 6.6.1, at 0 K with no vibrations. rev-vdW-DF2 relaxed the structures, and r²SCAN+rVV10, optB88-vdW and BEEF-vdW are single points on those. These calculations missed our marks against measured monolayers, as their changes of work function are off by 69 to 87%, mostly too negative, and their energies are unchecked. A second, harder search of 55 random layers found a packing over 0.1 eV lower for 3 of them, by up to 0.3 eV (16%). It moved their changes of work function, which depend strongly on the packing, by about 0.14 eV (12%) on average, and by up to 1.6 eV."], "members": [{"member": "R–COOH → RCOO* + ½ H₂", "rev-vdW-DF2": -2.43, "r²SCAN+rVV10": -2.41, "optB88-vdW": -2.96, "BEEF-vdW": -2.18}, {"member": "R–C≡CH → RCC* + ½ H₂", "rev-vdW-DF2": -2.08, "r²SCAN+rVV10": -2.31, "optB88-vdW": -2.35, "BEEF-vdW": -1.38}, {"member": "R–NH₂ → RNH₂*", "rev-vdW-DF2": -1.75, "r²SCAN+rVV10": -1.82, "optB88-vdW": -2.15, "BEEF-vdW": -1.18}, {"member": "R–OH → RO* + ½ H₂", "rev-vdW-DF2": -1.81, "r²SCAN+rVV10": -1.78, "optB88-vdW": -2.26, "BEEF-vdW": -1.5}, {"member": "R–PO(OH)₂ → RPO₃* + H₂", "note": "The molecules have pulled 1 Al a cell out of the face, so they may go on to etch it.", "rev-vdW-DF2": -3.76, "r²SCAN+rVV10": -3.9, "optB88-vdW": -4.47, "BEEF-vdW": -3.2}, {"member": "R–PO(OH)₂ → RPO₃H* + ½ H₂", "rev-vdW-DF2": -3.18, "r²SCAN+rVV10": -3.19, "optB88-vdW": -3.74, "BEEF-vdW": -2.85}, {"member": "R–SH → RS* + ½ H₂", "rev-vdW-DF2": -2.13, "r²SCAN+rVV10": -2.23, "optB88-vdW": -2.5, "BEEF-vdW": -1.5}, {"member": "R–SO₃H → RSO₃* + ½ H₂", "rev-vdW-DF2": -2.76, "r²SCAN+rVV10": -2.76, "optB88-vdW": -3.32, "BEEF-vdW": -2.46}], "agreement": {"margin": 0.1, "all methods": {"on_each_member's_sign": {"agree": 8, "disagree": 0}, "on_each_pair's_order": {"agree": 23, "disagree": 1, "too_close_to_tell": 4}}, "r²SCAN+rVV10 against rev-vdW-DF2": {"on_each_member's_sign": {"agree": 8, "disagree": 0}, "on_each_pair's_order": {"agree": 25, "disagree": 0, "too_close_to_tell": 3}, "mean_difference": -0.0625, "mean_absolute_difference_as_percent_of_the_mean_size": 3.0, "mean_absolute_difference_in_changes_between_members_as_percent_of_their_mean_size": 12.8}, "optB88-vdW against rev-vdW-DF2": {"on_each_member's_sign": {"agree": 8, "disagree": 0}, "on_each_pair's_order": {"agree": 25, "disagree": 0, "too_close_to_tell": 3}, "mean_difference": -0.481, "mean_absolute_difference_as_percent_of_the_mean_size": 19.3, "mean_absolute_difference_in_changes_between_members_as_percent_of_their_mean_size": 19.7}, "BEEF-vdW against rev-vdW-DF2": {"on_each_member's_sign": {"agree": 8, "disagree": 0}, "on_each_pair's_order": {"agree": 24, "disagree": 1, "too_close_to_tell": 3}, "mean_difference": 0.456, "mean_absolute_difference_as_percent_of_the_mean_size": 18.3, "mean_absolute_difference_in_changes_between_members_as_percent_of_their_mean_size": 25.0}}}, {"quantity": "the change of work function, in eV", "methods_and_checks": ["Plane-wave PAW DFT in VASP 6.6.1, at 0 K with no vibrations. rev-vdW-DF2 relaxed the structures, and r²SCAN+rVV10, optB88-vdW and BEEF-vdW are single points on those. These calculations missed our marks against measured monolayers, as their changes of work function are off by 69 to 87%, mostly too negative, and their energies are unchecked. A second, harder search of 55 random layers found a packing over 0.1 eV lower for 3 of them, by up to 0.3 eV (16%). It moved their changes of work function, which depend strongly on the packing, by about 0.14 eV (12%) on average, and by up to 1.6 eV."], "members": [{"member": "R–COOH → RCOO* + ½ H₂", "rev-vdW-DF2": -1.58, "r²SCAN+rVV10": -1.71, "optB88-vdW": -1.54, "BEEF-vdW": -1.5}, {"member": "R–C≡CH → RCC* + ½ H₂", "rev-vdW-DF2": -1.37, "r²SCAN+rVV10": -1.5, "optB88-vdW": -1.34, "BEEF-vdW": -1.31}, {"member": "R–NH₂ → RNH₂*", "rev-vdW-DF2": -2.5, "r²SCAN+rVV10": -2.62, "optB88-vdW": -2.5, "BEEF-vdW": -2.5}, {"member": "R–OH → RO* + ½ H₂", "rev-vdW-DF2": -1.8, "r²SCAN+rVV10": -1.91, "optB88-vdW": -1.8, "BEEF-vdW": -1.73}, {"member": "R–PO(OH)₂ → RPO₃* + H₂", "note": "The molecules have pulled 1 Al a cell out of the face, so they may go on to etch it.", "rev-vdW-DF2": -1.31, "r²SCAN+rVV10": -1.4, "optB88-vdW": -1.28, "BEEF-vdW": -1.23}, {"member": "R–PO(OH)₂ → RPO₃H* + ½ H₂", "rev-vdW-DF2": -1.7, "r²SCAN+rVV10": -1.79, "optB88-vdW": -1.67, "BEEF-vdW": -1.63}, {"member": "R–SH → RS* + ½ H₂", "rev-vdW-DF2": -1.07, "r²SCAN+rVV10": -1.17, "optB88-vdW": -1.02, "BEEF-vdW": -0.99}, {"member": "R–SO₃H → RSO₃* + ½ H₂", "rev-vdW-DF2": -0.67, "r²SCAN+rVV10": -0.73, "optB88-vdW": -0.65, "BEEF-vdW": -0.59}], "agreement": {"margin": 0.3, "all methods": {"on_each_member's_sign": {"agree": 8, "disagree": 0}, "on_each_pair's_order": {"agree": 19, "disagree": 0, "too_close_to_tell": 9}}, "r²SCAN+rVV10 against rev-vdW-DF2": {"on_each_member's_sign": {"agree": 8, "disagree": 0}, "on_each_pair's_order": {"agree": 19, "disagree": 0, "too_close_to_tell": 9}, "mean_difference": -0.104, "mean_absolute_difference_as_percent_of_the_mean_size": 6.9, "mean_absolute_difference_in_changes_between_members_as_percent_of_their_mean_size": 4.4}, "optB88-vdW against rev-vdW-DF2": {"on_each_member's_sign": {"agree": 8, "disagree": 0}, "on_each_pair's_order": {"agree": 20, "disagree": 0, "too_close_to_tell": 8}, "mean_difference": 0.025, "mean_absolute_difference_as_percent_of_the_mean_size": 1.7, "mean_absolute_difference_in_changes_between_members_as_percent_of_their_mean_size": 3.3}, "BEEF-vdW against rev-vdW-DF2": {"on_each_member's_sign": {"agree": 8, "disagree": 0}, "on_each_pair's_order": {"agree": 20, "disagree": 0, "too_close_to_tell": 8}, "mean_difference": 0.065, "mean_absolute_difference_as_percent_of_the_mean_size": 4.3, "mean_absolute_difference_in_changes_between_members_as_percent_of_their_mean_size": 3.9}}}]}